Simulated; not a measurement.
{"material": "Fm-3m TaN(100) on P4₂/nmc ZrO₂(001)", "family": "metals on semiconductors and insulators", "design": {"substrate": "ZrO2 P4_2/nmc", "film": "TaN Fm-3m", "fit": 1}, "method": "One abrupt interface between two stoichiometric slabs in vacuum, at 0 K, with the film strained to the substrate. Indices are on the axes of each space group's standard setting. Each crystal was relaxed beforehand in r²SCAN+rVV10 in VASP. The learned potential PET-MAD ranked its faces and endings, and with D3 chose the arrangement, and but for magnetic metals and some other magnets set the film's thinning and inner displacements and each slab's far face, which DFT holds as they are. r²SCAN+rVV10 in our DFT code (PAW, 480 eV, dipole correction) relaxed up to 6 Å on each side of the interface, and the same atoms of each slab alone, for up to three pairs of endings. The values are those of the pair with the highest work of separation less the cost of its two cuts, which is the potential's less what the bare slabs gain in DFT. Band edges are those of the unstrained bulk crystals in HSE06, plus any spin–orbit shift from r²SCAN in VASP, lined up by the atoms' potentials in each slab's middle, and followed to the interface along any field there.", "check_against_measurements": {"summary": "The barriers were compared with published measurements on 249 pairs, whatever face was measured and with a pair's two barriers related by its measured gap, and were 0.45 eV off for electrons and 0.53 for holes (root mean square), with the largest misses on wide gaps. Their differences between two substrates under one metal beat predicting none, though for electrons only narrowly without the gaps of over 5 eV, but those between two metals on one substrate didn't: they were 0.44 eV off against 0.38, though 70% of those measured at 0.2 eV or more had the right sign. The works were compared with those of 62 pairs, mostly from liquid drops on ceramics or glass and then raised by 28% (the median by which the solid metals' calculated surface energies exceed their liquids' measured surface tensions), and were 0.76 J/m² too high on average, most of all on nitrides, SiC and diamond, and their differences were worse than predicting none (1.04 against 0.54 J/m²). The dipole is unchecked. Where two metals' barriers were calculated to differ by 0.65 eV or more, the measured difference was typically a third of that, so a ranking of metals is the calculation's, and may not hold in real contacts. The 25 electron barriers that were calculated at 0.6 eV or less, with 1.5 eV or more for holes, were 0.5 eV too low on average. About a fifth of the library was added after this comparison: most of its magnets, ordered alloys and semimetals, every crystal of over 24 atoms, and those with Pr, Nd or a noble gas. Eleven electron barriers with those metals, seven of them Cr's, were then 0.77 eV off, or 0.43 without Cr on BN, which was 2.2 eV too low. Three more were stopped unfinished.", "properties": {"electron barrier": {"bar": "missed, with an error in a change of substrate of 0.63 eV, against a bar of 0.40 and 1.31 for predicting no change", "least_change_taken_as_resolved": "0.65 eV"}, "hole barrier": {"bar": "missed, with an error in a change of substrate of 0.80 eV, against a bar of 0.40 and 1.71 for predicting no change", "least_change_taken_as_resolved": "0.8 eV"}}, "failed": {"a barrier's change between two metals on one substrate": "an error of 0.44 eV, against a bar of 0.40 and 0.38 for predicting no change", "work of separation": "an error in a change of 1.04 J/m², against a bar of 0.45 and 0.54 for predicting no change"}}, "known_limit": "Against measurements of liquid metals on crystals with a gap, this method's works of separation did worse than predicting no change. They are those of ideal, clean faces, and can be many times the measured ones, above all on diamond, SiC and nitrides.", "warnings": ["Nothing tests how far the two crystals would react in time, or whether this interface could be grown. Other faces, endings or oxygen contents can give very different values."], "caution": "Some of these results are doubtful; see the notes after them.", "substrate": {"formula": "ZrO2", "space_group": "P4_2/nmc", "lattice_lengths_A": [3.596, 3.596, 5.201], "face": "(001)", "cells_in_the_ending": 1, "outer_planes_before_relaxing": "O, Zr at 1.0 Å, O at 2.1 Å, O at 2.6 Å", "on_the_relaxed_bare_face": "each element's outermost atom lies at a depth of 0.0 Å for O and 0.9 Å for Zr", "hse06_gap_eV": 5.69, "r2scan_rvv10_gap_without_spin_orbit_coupling_eV": 4.58, "spin_orbit_coupling_included": true, "bare_ionisation_energy_eV": 8.89, "bare_electron_affinity_eV": 3.2}, "film": {"formula": "TaN", "space_group": "Fm-3m", "lattice_lengths_A": [4.389, 4.389, 4.389], "face": "(100)", "cells_in_the_ending": 1, "outer_planes_before_relaxing": "TaN, TaN at 2.2 Å", "on_the_relaxed_bare_face": "each element's outermost atom lies at a depth of 0.0 Å for N and 0.4 Å for Ta", "note": "The lattice lengths are the unstrained crystal's, and the bare levels the strained film's.", "bare_work_function_eV": 2.81}, "fit": "5 cells of TaN(100) on 4 of ZrO₂(001), with [031] along [100], in 51.7 Å² and 144 atoms; the film is strained by +3.6% and +3.6% in the plane and −1.2% along its normal", "values": {"electron_barrier_eV": 0.8, "hole_barrier_eV": 4.89, "work_of_separation_J_per_m2": 2.38, "shortest_distance_across_A": 2.06, "interface_dipole_eV": -1.19}, "standard_errors": {}, "definitions": {"electron_barrier_eV": "The substrate's conduction edge less the Fermi level.", "hole_barrier_eV": "The Fermi level less the substrate's valence edge.", "work_of_separation_J_per_m2": "The energy to part the interface into two relaxed slabs, with the film still strained.", "shortest_distance_across_A": "The shortest distance between an atom of the substrate and one of the film.", "interface_dipole_eV": "How far joining raises the film's levels against the substrate's, from where a common vacuum level puts them."}, "search": ["the learned potential PET-MAD, with D3's dispersion, relaxed 32 placings, and has a work of separation of 2.39 J/m² for this one", "ZrO₂ ends, before relaxing and in one cell of its face, in O, Zr at 1.0 Å, O at 2.1 Å, O at 2.6 Å", "TaN ends, before relaxing and in one cell of its face, in TaN, TaN at 2.2 Å"], "other_endings": [], "bonding": "shortest distance across 2.06 Å (Ta–O, the film's atom first); contacts within 1.17 times their covalent radii and 0.7 Å of both atoms' shortest: Ta–O 9.7 per nm² at 2.06–2.23 Å, N–Zr 5.8 per nm² at 2.27–2.41 Å", "structure": {"cell_A": [[7.192, 0.0, 0.0], [0.0, 7.192, 0.0], [0.0, 0.0, 44.8]], "symbols": "O Zr O O Zr O O Zr O O Zr O O Zr O O Zr O O Zr O O Zr O O Zr O O Zr O O Zr O O Zr O O Zr O O Zr O O Zr O O Zr O O Zr O O Zr O O Zr O O Zr O O Zr O O Zr O O Zr O O Zr O O Zr O O Zr O O Zr O O Zr O Ta N Ta N Ta N Ta N Ta N Ta N Ta N Ta N Ta N Ta N Ta N Ta N Ta N Ta N Ta N Ta N Ta N Ta N Ta N Ta N Ta N Ta N Ta N Ta N Ta N Ta N Ta N Ta N Ta N Ta N", "substrate_atoms": 84, "positions_from_the_learned_potential_A": [[1.78, 0.01, 7.23], [1.78, 1.8, 8.18], [7.18, 1.81, 9.12], [1.78, 0.01, 9.85], [7.17, 0.0, 10.82], [7.19, 1.8, 11.82], [1.8, 0.0, 12.43], [1.8, 1.8, 13.44], [0.0, 1.8, 14.48], [1.8, 0.0, 15.0], [0.0, 0.0, 16.04], [0.0, 1.8, 17.08], [1.8, 0.0, 17.6], [1.8, 1.8, 18.64], [7.19, 1.78, 19.72], [1.76, 7.14, 20.09], [0.12, 0.12, 21.22], [6.96, 1.78, 22.3], [1.88, 0.13, 22.68], [2.82, 1.45, 24.1], [0.95, 1.86, 24.74], [1.78, 3.6, 7.23], [1.78, 5.4, 8.18], [7.18, 5.4, 9.12], [1.78, 3.6, 9.85], [7.17, 3.6, 10.82], [7.19, 5.4, 11.82], [1.8, 3.6, 12.43], [1.8, 5.39, 13.44], [0.0, 5.39, 14.48], [1.8, 3.6, 15.0], [0.0, 3.6, 16.04], [0.0, 5.39, 17.08], [1.8, 3.6, 17.6], [1.8, 5.39, 18.64], [0.0, 5.2, 19.64], [1.86, 3.47, 20.36], [7.09, 3.6, 21.17], [0.25, 5.46, 22.13], [2.14, 3.45, 23.03], [1.61, 5.28, 23.61], [7.0, 4.71, 24.64], [5.38, 0.01, 7.23], [5.38, 1.8, 8.18], [3.58, 1.81, 9.12], [5.38, 0.01, 9.85], [3.58, 0.0, 10.82], [3.59, 1.8, 11.82], [5.39, 0.0, 12.43], [5.39, 1.8, 13.44], [3.6, 1.8, 14.48], [5.39, 0.0, 15.0], [3.6, 0.0, 16.04], [3.6, 1.8, 17.08], [5.39, 0.0, 17.6], [5.39, 1.8, 18.64], [3.61, 1.65, 19.73], [5.45, 7.05, 20.42], [3.51, 7.16, 21.14], [3.98, 1.64, 22.36], [5.5, 0.27, 24.46], [6.17, 2.27, 24.14], [4.23, 3.11, 24.7], [5.38, 3.6, 7.23], [5.38, 5.4, 8.18], [3.58, 5.4, 9.12], [5.38, 3.6, 9.85], [3.58, 3.6, 10.82], [3.59, 5.4, 11.82], [5.39, 3.6, 12.43], [5.39, 5.39, 13.44], [3.6, 5.39, 14.48], [5.39, 3.6, 15.0], [3.6, 3.6, 16.04], [3.6, 5.39, 17.08], [5.39, 3.6, 17.6], [5.39, 5.39, 18.64], [3.58, 5.37, 19.78], [5.33, 3.5, 20.18], [3.64, 3.55, 21.4], [3.71, 5.46, 22.45], [5.58, 3.82, 22.76], [4.99, 5.35, 24.24], [2.99, 6.34, 24.75], [0.26, 6.91, 37.27], [1.0, 1.88, 37.57], [1.21, 1.95, 35.33], [0.5, 6.98, 35.21], [0.21, 6.86, 33.08], [0.91, 1.82, 33.13], [1.3, 2.0, 30.97], [0.52, 7.08, 30.96], [0.25, 6.81, 28.82], [0.96, 1.84, 28.86], [1.25, 2.06, 26.76], [0.52, 7.01, 26.63], [1.7, 4.03, 37.27], [2.44, 6.19, 37.57], [2.64, 6.26, 35.33], [1.93, 4.11, 35.21], [1.65, 3.99, 33.08], [2.35, 6.13, 33.13], [2.57, 6.2, 30.98], [2.02, 4.09, 30.95], [1.78, 4.0, 28.76], [2.58, 6.27, 28.84], [2.45, 6.2, 26.74], [2.0, 4.09, 26.51], [4.57, 5.47, 37.27], [5.31, 0.44, 37.57], [5.52, 0.51, 35.33], [4.81, 5.55, 35.21], [4.53, 5.42, 33.08], [5.22, 0.38, 33.13], [5.56, 0.54, 30.98], [4.77, 5.48, 30.92], [4.86, 5.55, 28.7], [5.3, 0.44, 28.82], [5.65, 0.27, 26.68], [4.89, 5.34, 26.49], [6.01, 2.59, 37.27], [6.75, 4.76, 37.57], [6.96, 4.82, 35.33], [6.25, 2.67, 35.21], [5.97, 2.55, 33.08], [6.66, 4.69, 33.13], [7.05, 4.87, 30.98], [6.33, 2.71, 30.95], [5.97, 2.48, 28.79], [6.8, 4.6, 28.84], [7.12, 4.85, 26.72], [6.21, 2.54, 26.6], [3.14, 1.15, 37.27], [3.88, 3.32, 37.57], [4.08, 3.38, 35.33], [3.37, 1.23, 35.21], [3.09, 1.11, 33.08], [3.79, 3.26, 33.13], [4.1, 3.15, 30.96], [3.38, 1.05, 30.93], [3.22, 1.38, 28.75], [3.98, 3.54, 28.88], [4.0, 3.21, 26.73], [3.3, 1.13, 26.5]], "relaxed_positions_A": [[1.78, 0.01, 7.23], [1.78, 1.8, 8.18], [7.18, 1.81, 9.12], [1.78, 0.01, 9.85], [7.17, 0.0, 10.82], [7.19, 1.8, 11.82], [1.8, 0.0, 12.43], [1.8, 1.8, 13.44], [0.0, 1.8, 14.48], [1.8, 0.0, 15.0], [0.0, 0.0, 16.04], [0.0, 1.8, 17.08], [1.8, 0.0, 17.6], [1.8, 1.8, 18.64], [7.19, 1.81, 19.68], [1.75, 7.16, 20.09], [0.11, 0.12, 21.24], [6.94, 1.8, 22.26], [1.85, 0.13, 22.69], [2.76, 1.49, 24.1], [0.89, 1.92, 24.67], [1.78, 3.6, 7.23], [1.78, 5.4, 8.18], [7.18, 5.4, 9.12], [1.78, 3.6, 9.85], [7.17, 3.6, 10.82], [7.19, 5.4, 11.82], [1.8, 3.6, 12.43], [1.8, 5.39, 13.44], [0.0, 5.39, 14.48], [1.8, 3.6, 15.0], [0.0, 3.6, 16.04], [0.0, 5.39, 17.08], [1.8, 3.6, 17.6], [1.8, 5.39, 18.64], [-0.0, 5.22, 19.6], [1.87, 3.51, 20.3], [7.09, 3.6, 21.17], [0.23, 5.46, 22.11], [2.07, 3.47, 22.97], [1.55, 5.27, 23.64], [6.93, 4.73, 24.62], [5.38, 0.01, 7.23], [5.38, 1.8, 8.18], [3.58, 1.81, 9.12], [5.38, 0.01, 9.85], [3.58, 0.0, 10.82], [3.59, 1.8, 11.82], [5.39, 0.0, 12.43], [5.39, 1.8, 13.44], [3.6, 1.8, 14.48], [5.39, 0.0, 15.0], [3.6, 0.0, 16.04], [3.6, 1.8, 17.08], [5.39, 0.0, 17.6], [5.39, 1.8, 18.64], [3.6, 1.64, 19.67], [5.45, 7.08, 20.39], [3.5, 7.17, 21.15], [3.94, 1.66, 22.32], [5.45, 0.3, 24.36], [6.1, 2.29, 24.13], [4.18, 3.19, 24.65], [5.38, 3.6, 7.23], [5.38, 5.4, 8.18], [3.58, 5.4, 9.12], [5.38, 3.6, 9.85], [3.58, 3.6, 10.82], [3.59, 5.4, 11.82], [5.39, 3.6, 12.43], [5.39, 5.39, 13.44], [3.6, 5.39, 14.48], [5.39, 3.6, 15.0], [3.6, 3.6, 16.04], [3.6, 5.39, 17.08], [5.39, 3.6, 17.6], [5.39, 5.39, 18.64], [3.58, 5.44, 19.71], [5.32, 3.53, 20.15], [3.65, 3.56, 21.43], [3.68, 5.47, 22.39], [5.56, 3.83, 22.72], [4.94, 5.38, 24.25], [2.97, 6.29, 24.71], [0.27, 6.92, 37.21], [1.01, 1.9, 37.51], [1.22, 1.96, 35.27], [0.5, 7.0, 35.15], [0.22, 6.88, 33.02], [0.92, 1.84, 33.07], [1.23, 2.0, 30.95], [0.26, 7.12, 30.87], [0.26, 6.82, 28.73], [0.89, 1.82, 28.81], [1.21, 2.05, 26.71], [0.41, 7.05, 26.47], [1.71, 4.05, 37.21], [2.45, 6.21, 37.51], [2.65, 6.28, 35.27], [1.94, 4.12, 35.15], [1.66, 4.0, 33.02], [2.36, 6.15, 33.07], [2.27, 6.09, 30.9], [1.97, 3.97, 30.84], [1.76, 4.06, 28.65], [2.65, 6.23, 28.72], [2.29, 6.28, 26.67], [1.98, 4.13, 26.42], [4.58, 5.48, 37.21], [5.32, 0.46, 37.51], [5.53, 0.52, 35.27], [4.82, 5.56, 35.15], [4.54, 5.44, 33.02], [5.23, 0.4, 33.07], [5.33, 0.67, 30.96], [4.69, 5.48, 30.88], [4.93, 5.56, 28.7], [5.29, 0.42, 28.76], [5.59, 0.29, 26.59], [4.83, 5.37, 26.52], [6.02, 2.61, 37.21], [6.76, 4.77, 37.51], [6.97, 4.84, 35.27], [6.26, 2.69, 35.15], [5.98, 2.56, 33.02], [6.67, 4.71, 33.07], [7.01, 4.87, 30.93], [6.29, 2.72, 30.87], [5.88, 2.48, 28.71], [6.78, 4.47, 28.81], [7.03, 4.83, 26.7], [6.16, 2.58, 26.53], [3.14, 1.17, 37.21], [3.88, 3.33, 37.51], [4.09, 3.4, 35.27], [3.38, 1.25, 35.15], [3.1, 1.13, 33.02], [3.8, 3.27, 33.07], [4.09, 3.13, 30.91], [3.18, 1.0, 30.8], [3.14, 1.31, 28.6], [3.91, 3.54, 28.83], [3.94, 3.18, 26.71], [3.28, 1.13, 26.33]], "largest_force_eV_per_A": 0.067}, "notes_on_the_results": {"warnings": ["The joined cell has rearranged, moving an atom of O in ZrO₂ by 1.6 Å, and another search could end elsewhere.", "The crystals have begun to react or mix, and the values include that. These atoms have lost at least half of their shortest bonds to their own crystal, and are bonded to the other: 1 O of ZrO₂ (from Zr to Ta)."]}, "run_times": ["structure search with the learned potential PET-MAD and D3 (144 atoms): 359 s on 16 vCPUs (AMD EPYC).", "r²SCAN+rVV10 potentials and edges of a bulk crystal in our DFT code (6 atoms): 4 s on 16 vCPUs (AMD EPYC).", "HSE06 band edges of a bulk crystal in our DFT code (6 atoms): 6 s on 16 vCPUs (AMD EPYC).", "r²SCAN+rVV10 relaxation of a slab in our DFT code, 3 runs (60 to 144 atoms): 31 to 1,144 s each on 16 vCPUs (AMD EPYC).", "r²SCAN+rVV10 single point of a slab in our DFT code (144 atoms): 321 s on 60 vCPUs (Intel Xeon).", "r²SCAN+rVV10 single point of a slab in our DFT code, 2 runs (60 to 84 atoms): 106 to 115 s each on 16 vCPUs (AMD EPYC, Intel Xeon)."]}